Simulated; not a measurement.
{"series": "Wet etching by HF₂⁻ with NH₄⁺, with 3 further water molecules: Si–Si bonds of a centre with H in cages cut from silicon", "what_changes": "the site", "about": "These values are gathered from the members' own records, and the series may have further members that aren't given here. A pair of members is compared in the methods that have both. The methods disagree on it if two put it in opposite orders, each by more than any stated margin, and it's otherwise too close to tell if one is within that margin. Signs are counted likewise. A percentage is null where the mean size is within the margin. Agreement between methods doesn't show that they're right.", "quantities": [{"quantity": "the free-energy barrier at 25 °C, in kJ/mol, as the largest rise from the separate reactants, their complex or an intermediate", "methods_and_checks": ["Each cluster is a free molecule, whose name gives the bond that breaks after a dash, or as atoms 1 and 2 of its SMILES, and one step's rate isn't a film's etch rate. The functionals' values are def2-TZVPD single points by PySCF 2.15.1, in SMD water unless another continuum is named, on B3LYP-D4's structures, which a learned potential proposed, and with B3LYP-D4's vibrations. Any CCSD(T) is Psi4 1.11's DLPNO, with MP2's correction to the basis limit and ωB97M-V's solvation. The separate reactants are the cluster alone, and the etchant with its waters, each at 1 mol/L but for water, which is pure. Every method's barrier is along the path whose top is the lowest found by ωB97M-V, though it may start from a minimum beside that path, and every method's highest free energy is on that same path, which needn't be the lowest by the other methods. These calculations missed their check against measurements. ωB97M-V's barriers are 13 kJ/mol (17%) off on average for molecules in water, and order 49 of 53 clearly different pairs rightly, but its differences are about as far off as the measured ones are large. Against films' etch rates it's 27 kJ/mol (30%) off for Si, Ge and their compounds, and 44 (54%) too low for metals' oxides. It orders only 24 of 35 clear pairs of films rightly, and wrongly makes nitride faster than silica in dilute HF, and Ge slower than Si in H₂O₂.", "The etchant's parts start together, and the cost of bringing them together from a dilute bath is left out."], "members": [{"member": "SiH–Si at a corner of a ten-atom cage cut from silicon and capped with H, as on a (111) face", "note": "Associative. Its zero leaves out the coming together of HF₂⁻ and NH₄⁺ from a dilute bath, whose free energy is +11 kJ/mol by ωB97M-V at 1 mol/L, from three waters round each. Its record lists a doubt.", "ωB97M-V": 115.4, "PBE0-D3(BJ)": 125.2, "r²SCAN-D4": 122.1, "LC-ωPBE-D3(BJ)": 140.8, "ωB97M-V in C-PCM": 126.8}, {"member": "SiH₂–Si on an edge of a ten-atom cage cut from silicon and capped with H, as on a (100) face", "note": "Associative. Its zero leaves out the coming together of HF₂⁻ and NH₄⁺ from a dilute bath, whose free energy is +11 kJ/mol by ωB97M-V at 1 mol/L, from three waters round each. Its record lists a doubt.", "ωB97M-V": 100.8, "PBE0-D3(BJ)": 113.4, "r²SCAN-D4": 108.0, "LC-ωPBE-D3(BJ)": 128.9, "ωB97M-V in C-PCM": 106.2}], "agreement": {"margin": 4.0, "all methods": {"on_each_member's_sign": {"agree": 2, "disagree": 0}, "on_each_pair's_order": {"agree": 1, "disagree": 0}}, "PBE0-D3(BJ) against ωB97M-V": {"on_each_member's_sign": {"agree": 2, "disagree": 0}, "on_each_pair's_order": {"agree": 1, "disagree": 0}, "mean_difference": 11.2, "mean_absolute_difference_as_percent_of_the_mean_size": 10.4, "mean_absolute_difference_in_changes_between_members_as_percent_of_their_mean_size": 19.2}, "r²SCAN-D4 against ωB97M-V": {"on_each_member's_sign": {"agree": 2, "disagree": 0}, "on_each_pair's_order": {"agree": 1, "disagree": 0}, "mean_difference": 6.95, "mean_absolute_difference_as_percent_of_the_mean_size": 6.4, "mean_absolute_difference_in_changes_between_members_as_percent_of_their_mean_size": 3.4}, "LC-ωPBE-D3(BJ) against ωB97M-V": {"on_each_member's_sign": {"agree": 2, "disagree": 0}, "on_each_pair's_order": {"agree": 1, "disagree": 0}, "mean_difference": 26.8, "mean_absolute_difference_as_percent_of_the_mean_size": 24.7, "mean_absolute_difference_in_changes_between_members_as_percent_of_their_mean_size": 18.5}, "ωB97M-V in C-PCM against ωB97M-V": {"on_each_member's_sign": {"agree": 2, "disagree": 0}, "on_each_pair's_order": {"agree": 1, "disagree": 0}, "mean_difference": 8.4, "mean_absolute_difference_as_percent_of_the_mean_size": 7.8, "mean_absolute_difference_in_changes_between_members_as_percent_of_their_mean_size": 41.1}}}, {"quantity": "the path's highest free energy above the separate reactants at 25 °C, in kJ/mol", "methods_and_checks": ["Each cluster is a free molecule, whose name gives the bond that breaks after a dash, or as atoms 1 and 2 of its SMILES, and one step's rate isn't a film's etch rate. The functionals' values are def2-TZVPD single points by PySCF 2.15.1, in SMD water unless another continuum is named, on B3LYP-D4's structures, which a learned potential proposed, and with B3LYP-D4's vibrations. Any CCSD(T) is Psi4 1.11's DLPNO, with MP2's correction to the basis limit and ωB97M-V's solvation. The separate reactants are the cluster alone, and the etchant with its waters, each at 1 mol/L but for water, which is pure. Every method's barrier is along the path whose top is the lowest found by ωB97M-V, though it may start from a minimum beside that path, and every method's highest free energy is on that same path, which needn't be the lowest by the other methods. These calculations missed their check against measurements. ωB97M-V's barriers are 13 kJ/mol (17%) off on average for molecules in water, and order 49 of 53 clearly different pairs rightly, but its differences are about as far off as the measured ones are large. Against films' etch rates it's 27 kJ/mol (30%) off for Si, Ge and their compounds, and 44 (54%) too low for metals' oxides. It orders only 24 of 35 clear pairs of films rightly, and wrongly makes nitride faster than silica in dilute HF, and Ge slower than Si in H₂O₂.", "The etchant's parts start together, and the cost of bringing them together from a dilute bath is left out."], "members": [{"member": "SiH–Si at a corner of a ten-atom cage cut from silicon and capped with H, as on a (111) face", "ωB97M-V": 115.4, "PBE0-D3(BJ)": 125.2, "r²SCAN-D4": 122.1, "LC-ωPBE-D3(BJ)": 140.8, "ωB97M-V in C-PCM": 126.8}, {"member": "SiH₂–Si on an edge of a ten-atom cage cut from silicon and capped with H, as on a (100) face", "ωB97M-V": 100.8, "PBE0-D3(BJ)": 113.4, "r²SCAN-D4": 108.0, "LC-ωPBE-D3(BJ)": 128.9, "ωB97M-V in C-PCM": 106.2}], "agreement": {"margin": 4.0, "all methods": {"on_each_member's_sign": {"agree": 2, "disagree": 0}, "on_each_pair's_order": {"agree": 1, "disagree": 0}}, "PBE0-D3(BJ) against ωB97M-V": {"on_each_member's_sign": {"agree": 2, "disagree": 0}, "on_each_pair's_order": {"agree": 1, "disagree": 0}, "mean_difference": 11.2, "mean_absolute_difference_as_percent_of_the_mean_size": 10.4, "mean_absolute_difference_in_changes_between_members_as_percent_of_their_mean_size": 19.2}, "r²SCAN-D4 against ωB97M-V": {"on_each_member's_sign": {"agree": 2, "disagree": 0}, "on_each_pair's_order": {"agree": 1, "disagree": 0}, "mean_difference": 6.95, "mean_absolute_difference_as_percent_of_the_mean_size": 6.4, "mean_absolute_difference_in_changes_between_members_as_percent_of_their_mean_size": 3.4}, "LC-ωPBE-D3(BJ) against ωB97M-V": {"on_each_member's_sign": {"agree": 2, "disagree": 0}, "on_each_pair's_order": {"agree": 1, "disagree": 0}, "mean_difference": 26.8, "mean_absolute_difference_as_percent_of_the_mean_size": 24.7, "mean_absolute_difference_in_changes_between_members_as_percent_of_their_mean_size": 18.5}, "ωB97M-V in C-PCM against ωB97M-V": {"on_each_member's_sign": {"agree": 2, "disagree": 0}, "on_each_pair's_order": {"agree": 1, "disagree": 0}, "mean_difference": 8.4, "mean_absolute_difference_as_percent_of_the_mean_size": 7.8, "mean_absolute_difference_in_changes_between_members_as_percent_of_their_mean_size": 41.1}}}]}